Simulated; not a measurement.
{"series": "Adsorption of PH3 on monoclinic HfO₂(001)", "what_changes": "how the surface is ended", "about": "These values are gathered from the members' own records, and the series may have further members that aren't given here. A pair of members is compared in the methods that have both. The methods disagree on it if two put it in opposite orders, each by more than any stated margin, and it's otherwise too close to tell if one is within that margin. Signs are counted likewise. A percentage is null where the mean size is within the margin. Agreement between methods doesn't show that they're right.", "quantities": [{"quantity": "adsorption energy, in eV", "methods_and_checks": ["Plane-wave PAW DFT, with one adsorbate in a periodic slab's cell. A learned potential proposed the poses, r²SCAN+rVV10 relaxed the best, and the other functionals took its lowest structure, which they relaxed again on metals and left as it was elsewhere, so another form may be lower in them. Each value is for the lowest structure found in which the adsorbate stays whole, counted from the clean slab and the free adsorbate, and is negative for binding. A member that reacted in every start, or in effect in its lowest structure, is missing. Reactions weren't searched for and no barrier was calculated, so a member with no remark on a lower product may be only metastable too. Members can also differ in their cell, as each one's coverage shows, and unlike surfaces in their slab's thickness and in how fully they're ended."], "members": [{"member": "bare monoclinic HfO₂(001)", "note": "0.9 per nm²; P bonded to the surface's Hf at 2.83 Å; counted from a metastable form of the clean slab; its class is unchecked against measurements", "r²SCAN+rVV10": -0.96, "rev-vdW-DF2": -0.82, "RPBE-D3": -0.73, "HSE06-D3": -1.02, "ωB97M-V": -0.93}, {"member": "fluorinated monoclinic HfO₂(001), with 7.6 bridging F per nm²", "note": "0.9 per nm²; P bonded to the surface's Hf at 2.83 Å; counted from a metastable form of the clean slab; its class is unchecked against measurements", "r²SCAN+rVV10": -0.87, "rev-vdW-DF2": -0.76, "RPBE-D3": -0.7, "HSE06-D3": -0.93, "ωB97M-V": -0.86}, {"member": "aminated monoclinic HfO₂(001), with 3.8 bridging NH₂ and 3.8 bridging OH per nm²", "note": "0.9 per nm²; P bonded to the surface's Hf at 2.98 Å; counted from a metastable form of the clean slab; its class is unchecked against measurements", "r²SCAN+rVV10": -0.51, "rev-vdW-DF2": -0.41, "RPBE-D3": -0.39, "HSE06-D3": -0.59, "ωB97M-V": -0.52}, {"member": "hydroxylated monoclinic HfO₂(001), with 7.6 bridging OH per nm²", "note": "0.9 per nm²; P bonded to the surface's Hf at 2.96 Å; its class is unchecked against measurements", "r²SCAN+rVV10": -0.56, "rev-vdW-DF2": -0.46, "RPBE-D3": -0.42, "HSE06-D3": -0.63, "ωB97M-V": -0.55}], "agreement": {"margin": 0.05, "all methods": {"on_each_member's_sign": {"agree": 4, "disagree": 0}, "on_each_pair's_order": {"agree": 4, "disagree": 0, "too_close_to_tell": 2}}, "rev-vdW-DF2 against r²SCAN+rVV10": {"on_each_member's_sign": {"agree": 4, "disagree": 0}, "on_each_pair's_order": {"agree": 5, "disagree": 0, "too_close_to_tell": 1}, "mean_difference": 0.113, "mean_absolute_difference_as_percent_of_the_mean_size": 15.5, "mean_absolute_difference_in_changes_between_members_as_percent_of_their_mean_size": 7.8}, "RPBE-D3 against r²SCAN+rVV10": {"on_each_member's_sign": {"agree": 4, "disagree": 0}, "on_each_pair's_order": {"agree": 4, "disagree": 0, "too_close_to_tell": 2}, "mean_difference": 0.165, "mean_absolute_difference_as_percent_of_the_mean_size": 22.8, "mean_absolute_difference_in_changes_between_members_as_percent_of_their_mean_size": 21.7}, "HSE06-D3 against r²SCAN+rVV10": {"on_each_member's_sign": {"agree": 4, "disagree": 0}, "on_each_pair's_order": {"agree": 5, "disagree": 0, "too_close_to_tell": 1}, "mean_difference": -0.0675, "mean_absolute_difference_as_percent_of_the_mean_size": 9.3, "mean_absolute_difference_in_changes_between_members_as_percent_of_their_mean_size": 4.2}, "ωB97M-V against r²SCAN+rVV10": {"on_each_member's_sign": {"agree": 4, "disagree": 0}, "on_each_pair's_order": {"agree": 5, "disagree": 0, "too_close_to_tell": 1}, "mean_difference": 0.01, "mean_absolute_difference_as_percent_of_the_mean_size": 2.1, "mean_absolute_difference_in_changes_between_members_as_percent_of_their_mean_size": 7.2}}}]}